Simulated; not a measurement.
{"series": "The 180° wall on (11-20), the armchair inversion boundary, in AlN with about 83% of its Al replaced, in arrangement 1", "what_changes": "the guests", "about": "These values are gathered from the members' own records, and the series may have further members that aren't given here. A pair of members is compared in the methods that have both. The methods disagree on it if two put it in opposite orders, each by more than any stated margin, and it's otherwise too close to tell if one is within that margin. Signs are counted likewise. A percentage is null where the mean size is within the margin. Agreement between methods doesn't show that they're right.", "quantities": [{"quantity": "the wall's energy, in mJ/m²", "methods_and_checks": ["Plane-wave PAW DFT at 0 K in the DFT code. The structures are r²SCAN+rVV10's, and the other methods are single points on those, scaled to their own lattices. No directly measured wall energy was found to check these against."], "members": [{"member": "Ga", "r²SCAN+rVV10": 383.0, "r²SCAN": 364.0, "PBEsol": 360.0, "LDA": 385.0, "HSE06": 358.0}, {"member": "Sc and Ga in the ratio 1:1", "r²SCAN+rVV10": 219.0, "r²SCAN": 210.0, "PBEsol": 200.0, "LDA": 212.0, "HSE06": 204.0}], "agreement": {"margin": 10.0, "all methods": {"on_each_member's_sign": {"agree": 2, "disagree": 0}, "on_each_pair's_order": {"agree": 1, "disagree": 0}}, "r²SCAN against r²SCAN+rVV10": {"on_each_member's_sign": {"agree": 2, "disagree": 0}, "on_each_pair's_order": {"agree": 1, "disagree": 0}, "mean_difference": -14.0, "mean_absolute_difference_as_percent_of_the_mean_size": 4.7, "mean_absolute_difference_in_changes_between_members_as_percent_of_their_mean_size": 6.1}, "PBEsol against r²SCAN+rVV10": {"on_each_member's_sign": {"agree": 2, "disagree": 0}, "on_each_pair's_order": {"agree": 1, "disagree": 0}, "mean_difference": -21.0, "mean_absolute_difference_as_percent_of_the_mean_size": 7.0, "mean_absolute_difference_in_changes_between_members_as_percent_of_their_mean_size": 2.4}, "LDA against r²SCAN+rVV10": {"on_each_member's_sign": {"agree": 2, "disagree": 0}, "on_each_pair's_order": {"agree": 1, "disagree": 0}, "mean_difference": -2.5, "mean_absolute_difference_as_percent_of_the_mean_size": 1.5, "mean_absolute_difference_in_changes_between_members_as_percent_of_their_mean_size": 5.5}, "HSE06 against r²SCAN+rVV10": {"on_each_member's_sign": {"agree": 2, "disagree": 0}, "on_each_pair's_order": {"agree": 1, "disagree": 0}, "mean_difference": -20.0, "mean_absolute_difference_as_percent_of_the_mean_size": 6.6, "mean_absolute_difference_in_changes_between_members_as_percent_of_their_mean_size": 6.1}}}, {"quantity": "the mean barrier to one step of the wall, in mJ/m²", "methods_and_checks": ["Plane-wave PAW DFT at 0 K in the DFT code. The structures are r²SCAN+rVV10's, and the other methods are single points on those, scaled to their own lattices. These barriers are for a periodic cell, and none has been checked against a measurement. In AlN eight defects' effects on one changed by 100% of their mean size, on average, in a cell of twice the area. The wall was held flat, so that all the rows of atoms in one plane reverse together. A wall that moves row by row meets lower barriers."], "members": [{"member": "Ga", "r²SCAN+rVV10": 334.0, "r²SCAN": 334.0, "PBEsol": 313.0, "LDA": 330.0, "HSE06": 336.0}, {"member": "Sc and Ga in the ratio 1:1", "r²SCAN+rVV10": 147.0, "r²SCAN": 149.0, "PBEsol": 132.0, "LDA": 138.0, "HSE06": 148.0}], "agreement": {"margin": 10.0, "all methods": {"on_each_member's_sign": {"agree": 2, "disagree": 0}, "on_each_pair's_order": {"agree": 1, "disagree": 0}}, "r²SCAN against r²SCAN+rVV10": {"on_each_member's_sign": {"agree": 2, "disagree": 0}, "on_each_pair's_order": {"agree": 1, "disagree": 0}, "mean_difference": 1.0, "mean_absolute_difference_as_percent_of_the_mean_size": 0.4, "mean_absolute_difference_in_changes_between_members_as_percent_of_their_mean_size": 1.1}, "PBEsol against r²SCAN+rVV10": {"on_each_member's_sign": {"agree": 2, "disagree": 0}, "on_each_pair's_order": {"agree": 1, "disagree": 0}, "mean_difference": -18.0, "mean_absolute_difference_as_percent_of_the_mean_size": 7.5, "mean_absolute_difference_in_changes_between_members_as_percent_of_their_mean_size": 3.2}, "LDA against r²SCAN+rVV10": {"on_each_member's_sign": {"agree": 2, "disagree": 0}, "on_each_pair's_order": {"agree": 1, "disagree": 0}, "mean_difference": -6.5, "mean_absolute_difference_as_percent_of_the_mean_size": 2.7, "mean_absolute_difference_in_changes_between_members_as_percent_of_their_mean_size": 2.7}, "HSE06 against r²SCAN+rVV10": {"on_each_member's_sign": {"agree": 2, "disagree": 0}, "on_each_pair's_order": {"agree": 1, "disagree": 0}, "mean_difference": 1.5, "mean_absolute_difference_as_percent_of_the_mean_size": 0.6, "mean_absolute_difference_in_changes_between_members_as_percent_of_their_mean_size": 0.5}}}]}